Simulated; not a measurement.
{"series": "Adsorption of light diatomic gases on bare C54-TiSi₂(001)", "what_changes": "the molecule", "about": "These values are gathered from the members' own records, and the series may have further members that aren't given here. A pair of members is compared in the methods that have both. The methods disagree on it if two put it in opposite orders, each by more than any stated margin, and it's otherwise too close to tell if one is within that margin. Signs are counted likewise. A percentage is null where the mean size is within the margin. Agreement between methods doesn't show that they're right.", "quantities": [{"quantity": "adsorption energy, in eV", "methods_and_checks": ["Plane-wave PAW DFT, with one adsorbate in a periodic slab's cell. A learned potential proposed the poses, r²SCAN+rVV10 relaxed the best, and the other functionals took its lowest structure, which they relaxed again on metals and left as it was elsewhere, so another form may be lower in them. Each value is for the lowest structure found in which the adsorbate stays whole, counted from the clean slab and the free adsorbate, and is negative for binding. A member that reacted in every start, or in effect in its lowest structure, is missing. Reactions weren't searched for and no barrier was calculated, so a member with no remark on a lower product may be only metastable too. Members can also differ in their cell, as each one's coverage shows, and unlike surfaces in their slab's thickness and in how fully they're ended."], "members": [{"member": "H2", "note": "0.6 per nm²; H bonded to the surface's Ti at 2.03 Å; counted from a metastable form of the clean slab; its class is unchecked against measurements", "r²SCAN+rVV10": -0.43, "rev-vdW-DF2": -0.39, "optB88-vdW": -0.37, "RPBE": -0.17}, {"member": "N2", "note": "0.6 per nm²; N bonded to the surface's Ti at 2.04 Å, with 1 Si–Ti bond of the slab opened; counted from a metastable form of the clean slab; its class is unchecked against measurements; its own record has a doubt", "r²SCAN+rVV10": -0.95, "rev-vdW-DF2": -0.98, "RPBE": 0.0}, {"member": "CO", "note": "0.6 per nm²; O bonded to the surface's Ti at 1.96 Å; counted from a metastable form of the clean slab; its class is unchecked against measurements", "r²SCAN+rVV10": -2.01, "rev-vdW-DF2": -1.91, "optB88-vdW": -1.89, "RPBE": -1.37}, {"member": "NO", "note": "0.6 per nm²; O bonded to the surface's Ti at 1.93 Å; counted from a metastable form of the clean slab; the search also met a lower product of a reaction, at -6.87 eV in r²SCAN+rVV10; its class is unchecked against measurements", "r²SCAN+rVV10": -3.78, "rev-vdW-DF2": -3.73, "optB88-vdW": -3.74, "RPBE": -3.0}, {"member": "O2", "note": "0.6 per nm²; O bonded to the surface's Ti at 1.89 Å; counted from a metastable form of the clean slab; the search also met a lower product of a reaction, at -8.28 eV in r²SCAN+rVV10; its class is unchecked against measurements", "r²SCAN+rVV10": -3.55, "rev-vdW-DF2": -3.61, "optB88-vdW": -3.67, "RPBE": -2.94}], "agreement": {"margin": 0.05, "all methods": {"on_each_member's_sign": {"agree": 4, "disagree": 0, "too_close_to_tell": 1}, "on_each_pair's_order": {"agree": 9, "disagree": 1}}, "rev-vdW-DF2 against r²SCAN+rVV10": {"on_each_member's_sign": {"agree": 5, "disagree": 0}, "on_each_pair's_order": {"agree": 10, "disagree": 0}, "mean_difference": 0.02, "mean_absolute_difference_as_percent_of_the_mean_size": 2.6, "mean_absolute_difference_in_changes_between_members_as_percent_of_their_mean_size": 4.3}, "RPBE against r²SCAN+rVV10": {"on_each_member's_sign": {"agree": 4, "disagree": 0, "too_close_to_tell": 1}, "on_each_pair's_order": {"agree": 9, "disagree": 1}, "mean_difference": 0.648, "mean_absolute_difference_as_percent_of_the_mean_size": 30.2, "mean_absolute_difference_in_changes_between_members_as_percent_of_their_mean_size": 16.7}, "optB88-vdW against r²SCAN+rVV10": {"on_each_member's_sign": {"agree": 4, "disagree": 0}, "on_each_pair's_order": {"agree": 6, "disagree": 0}, "mean_difference": 0.025, "mean_absolute_difference_as_percent_of_the_mean_size": 3.5, "mean_absolute_difference_in_changes_between_members_as_percent_of_their_mean_size": 6.4}}}]}